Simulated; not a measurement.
{"series": "Ag clusters on 4H-SiC(0001), with one H on each top Si atom", "what_changes": "the number of atoms", "about": "These values are gathered from the members' own records, and the series may have further members that aren't given here. A pair of members is compared in the methods that have both. The methods disagree on it if two put it in opposite orders, each by more than any stated margin, and it's otherwise too close to tell if one is within that margin. Signs are counted likewise. A percentage is null where the mean size is within the margin. Agreement between methods doesn't show that they're right.", "quantities": [{"quantity": "binding of the last atom, against a lone adatom, in eV", "methods_and_checks": ["Slab DFT in our DFT code, on the lowest flat and heaped clusters that a search with learned potentials and DFT found. Each semilocal method relaxed those, and any hybrid's or VASP's values are single points. A positive binding is a gain. One that breaks or much stretches a bond of the slab counts as reacted, and is used only where no other was found, or where most clusters react. A cluster is heaped if an atom sits on top of others, or stands over 1.2 Å above one and clearly further from the slab, so an upright one counts. Any other is called flat, and can be tilted, puckered or even three-dimensional. Either may be a saddle. This method missed our own marks against measurements. In r²SCAN+rVV10, dimers' binding on metals had a median error of 47% (0.09 eV; always guessing the measured median gives 34%), too strong in 6 of 14, with the right sign in 10 of 11 changes over 0.1 eV. Lone atoms' binding, nearly all on metals, had a median error of 26% (0.53 eV; always guessing the measured median gives 15%), too strong in 21 of 26, with the right sign in 48 of 62 changes over 0.1 eV. Whether the flat cluster of six is the lower gave the observed wetting in 50 of 59 pairs, and wrongly said 'wets' in 9 and 'does not wet' in 0, while guessing that metals alone are wetted gets 50. No nitride, silica or passivated face was among these. The search can miss a form's lowest cluster, and the slab, its mesh or a sheet's cell can be too small. A search of twice the effort from another seed, on 25 random pairs whose surface mostly stays intact, ended over 0.1 eV lower for 8 of 129 structures and as much higher for 1 (by at most 1.2 eV, or 11% of that one's binding against free atoms). It found 6 forms that the first hadn't, and missed 3. With a denser mesh (and a metal one layer thicker) or a wider sheet, the binding per atom of 12 clusters of four against free atoms moved by at most 0.09 eV (2%). Heaped less flat moved by at most 0.11 eV (10% of its mean size), but for one case whose new search missed the lowest heap, by 2.0 eV."], "members": [{"member": "2 atoms", "r²SCAN+rVV10": 1.66, "PBEsol": 1.76, "rev-vdW-DF2": 1.73, "HSE06+D3(BJ)": 1.47}, {"member": "3 atoms", "r²SCAN+rVV10": 1.03, "PBEsol": 1.07, "rev-vdW-DF2": 0.88}, {"member": "4 atoms", "r²SCAN+rVV10": 1.82, "PBEsol": 1.75, "rev-vdW-DF2": 1.81}, {"member": "5 atoms", "note": "Its flat form's atoms differ in height by 0.8 Å, so that form isn't a level layer.", "r²SCAN+rVV10": 1.5, "PBEsol": 1.41, "rev-vdW-DF2": 1.37}, {"member": "6 atoms", "note": "Its own record lists doubts.", "r²SCAN+rVV10": 2.26, "PBEsol": 2.13, "rev-vdW-DF2": 2.17}], "agreement": {"margin": 0.05, "all methods": {"on_each_member's_sign": {"agree": 5, "disagree": 0}, "on_each_pair's_order": {"agree": 9, "disagree": 0, "too_close_to_tell": 1}}, "PBEsol against r²SCAN+rVV10": {"on_each_member's_sign": {"agree": 5, "disagree": 0}, "on_each_pair's_order": {"agree": 9, "disagree": 0, "too_close_to_tell": 1}, "mean_difference": -0.03, "mean_absolute_difference_as_percent_of_the_mean_size": 5.2, "mean_absolute_difference_in_changes_between_members_as_percent_of_their_mean_size": 21.2}, "rev-vdW-DF2 against r²SCAN+rVV10": {"on_each_member's_sign": {"agree": 5, "disagree": 0}, "on_each_pair's_order": {"agree": 10, "disagree": 0}, "mean_difference": -0.062, "mean_absolute_difference_as_percent_of_the_mean_size": 5.4, "mean_absolute_difference_in_changes_between_members_as_percent_of_their_mean_size": 20.1}}}, {"quantity": "energy per atom over the bulk metal, in eV", "methods_and_checks": ["Slab DFT in our DFT code, on the lowest flat and heaped clusters that a search with learned potentials and DFT found. Each semilocal method relaxed those, and any hybrid's or VASP's values are single points. A positive binding is a gain. One that breaks or much stretches a bond of the slab counts as reacted, and is used only where no other was found, or where most clusters react. A cluster is heaped if an atom sits on top of others, or stands over 1.2 Å above one and clearly further from the slab, so an upright one counts. Any other is called flat, and can be tilted, puckered or even three-dimensional. Either may be a saddle. This method missed our own marks against measurements. In r²SCAN+rVV10, dimers' binding on metals had a median error of 47% (0.09 eV; always guessing the measured median gives 34%), too strong in 6 of 14, with the right sign in 10 of 11 changes over 0.1 eV. Lone atoms' binding, nearly all on metals, had a median error of 26% (0.53 eV; always guessing the measured median gives 15%), too strong in 21 of 26, with the right sign in 48 of 62 changes over 0.1 eV. Whether the flat cluster of six is the lower gave the observed wetting in 50 of 59 pairs, and wrongly said 'wets' in 9 and 'does not wet' in 0, while guessing that metals alone are wetted gets 50. No nitride, silica or passivated face was among these. The search can miss a form's lowest cluster, and the slab, its mesh or a sheet's cell can be too small. A search of twice the effort from another seed, on 25 random pairs whose surface mostly stays intact, ended over 0.1 eV lower for 8 of 129 structures and as much higher for 1 (by at most 1.2 eV, or 11% of that one's binding against free atoms). It found 6 forms that the first hadn't, and missed 3. With a denser mesh (and a metal one layer thicker) or a wider sheet, the binding per atom of 12 clusters of four against free atoms moved by at most 0.09 eV (2%). Heaped less flat moved by at most 0.11 eV (10% of its mean size), but for one case whose new search missed the lowest heap, by 2.0 eV."], "members": [{"member": "2 atoms", "r²SCAN+rVV10": 1.97, "PBEsol": 1.81, "rev-vdW-DF2": 1.65}, {"member": "3 atoms", "r²SCAN+rVV10": 1.9, "PBEsol": 1.74, "rev-vdW-DF2": 1.64}, {"member": "4 atoms", "r²SCAN+rVV10": 1.67, "PBEsol": 1.54, "rev-vdW-DF2": 1.41}, {"member": "5 atoms", "note": "Its flat form's atoms differ in height by 0.8 Å, so that form isn't a level layer.", "r²SCAN+rVV10": 1.6, "PBEsol": 1.49, "rev-vdW-DF2": 1.36}, {"member": "6 atoms", "note": "Its own record lists doubts.", "r²SCAN+rVV10": 1.42, "PBEsol": 1.33, "rev-vdW-DF2": 1.19}], "agreement": {"margin": 0.04, "all methods": {"on_each_member's_sign": {"agree": 5, "disagree": 0}, "on_each_pair's_order": {"agree": 9, "disagree": 0, "too_close_to_tell": 1}}, "PBEsol against r²SCAN+rVV10": {"on_each_member's_sign": {"agree": 5, "disagree": 0}, "on_each_pair's_order": {"agree": 10, "disagree": 0}, "mean_difference": -0.13, "mean_absolute_difference_as_percent_of_the_mean_size": 7.6, "mean_absolute_difference_in_changes_between_members_as_percent_of_their_mean_size": 13.6}, "rev-vdW-DF2 against r²SCAN+rVV10": {"on_each_member's_sign": {"agree": 5, "disagree": 0}, "on_each_pair's_order": {"agree": 9, "disagree": 0, "too_close_to_tell": 1}, "mean_difference": -0.262, "mean_absolute_difference_as_percent_of_the_mean_size": 15.3, "mean_absolute_difference_in_changes_between_members_as_percent_of_their_mean_size": 14.3}}}, {"quantity": "heaped less flat, for the whole cluster (positive if flat is lower), in eV", "methods_and_checks": ["Slab DFT in our DFT code, on the lowest flat and heaped clusters that a search with learned potentials and DFT found. Each semilocal method relaxed those, and any hybrid's or VASP's values are single points. A positive binding is a gain. One that breaks or much stretches a bond of the slab counts as reacted, and is used only where no other was found, or where most clusters react. A cluster is heaped if an atom sits on top of others, or stands over 1.2 Å above one and clearly further from the slab, so an upright one counts. Any other is called flat, and can be tilted, puckered or even three-dimensional. Either may be a saddle. This method missed our own marks against measurements. In r²SCAN+rVV10, dimers' binding on metals had a median error of 47% (0.09 eV; always guessing the measured median gives 34%), too strong in 6 of 14, with the right sign in 10 of 11 changes over 0.1 eV. Lone atoms' binding, nearly all on metals, had a median error of 26% (0.53 eV; always guessing the measured median gives 15%), too strong in 21 of 26, with the right sign in 48 of 62 changes over 0.1 eV. Whether the flat cluster of six is the lower gave the observed wetting in 50 of 59 pairs, and wrongly said 'wets' in 9 and 'does not wet' in 0, while guessing that metals alone are wetted gets 50. No nitride, silica or passivated face was among these. The search can miss a form's lowest cluster, and the slab, its mesh or a sheet's cell can be too small. A search of twice the effort from another seed, on 25 random pairs whose surface mostly stays intact, ended over 0.1 eV lower for 8 of 129 structures and as much higher for 1 (by at most 1.2 eV, or 11% of that one's binding against free atoms). It found 6 forms that the first hadn't, and missed 3. With a denser mesh (and a metal one layer thicker) or a wider sheet, the binding per atom of 12 clusters of four against free atoms moved by at most 0.09 eV (2%). Heaped less flat moved by at most 0.11 eV (10% of its mean size), but for one case whose new search missed the lowest heap, by 2.0 eV."], "members": [{"member": "5 atoms", "note": "Its flat form's atoms differ in height by 0.8 Å, so that form isn't a level layer.", "r²SCAN+rVV10": 0.0}, {"member": "6 atoms", "note": "Its own record lists doubts.", "r²SCAN+rVV10": -0.03, "PBEsol": -0.08, "rev-vdW-DF2": 0.07, "HSE06+D3(BJ)": 0.03}]}]}